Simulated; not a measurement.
{"property": "ideal tensile strength", "host": "ZrO2", "host_structure": "tetragonal", "load": "tension along [0 0 1]", "series": ["Ideal strengths of tetragonal ZrO2", "The ideal strength of tetragonal crystals in tension along [0 0 1]"], "definition": "The crystal is stretched along [0 0 1], which is z, with its atoms and the other five stresses relaxed. The x axis is along [1 0 0]. The ideal strength is the first peak of the true stress against the engineering strain, along a path that keeps the cell's periodicity and the symmetry that the load leaves. It is an upper bound for a crystal with no defects, and real ones usually fail far below it.", "method": "r²SCAN, PBEsol and RPBE each relaxed the crystal and followed its own path, in VASP 6.6.1 (a patched build), in a cell of 6 atoms with 256 k-points and Gaussian smearing of 0.07 eV. All values are from plane waves to 600 eV and the PAW datasets Zr_sv_GW and O_GW_new. Stresses were corrected for the basis's Pulay stress. An optimiser of ours relaxed whatever the load's symmetry leaves free, until what was left should change the stress by about 1% or 0.02 GPa, though a point, even the peak, can be some 6% high where the crystal is about to give way. The highest point was then nudged, within that symmetry, and relaxed again more tightly. A fall of under 2% or 0.03 GPa isn't counted as a peak. The peak is the highest calculated point, so its strain can be off by half a step, and its stress can be about 2% low. HSE06 is a single point at r²SCAN's peak, on 36 k-points. Its stress is the slope of its energy along that path, with r²SCAN's change to the finer mesh added, so it only estimates its own peak. The runs had no spin. r²SCAN's path was tested near its highest stress, and further back if it was unstable there. The test took the phonons by finite displacements (Phonopy), at the 4 wavevectors of a supercell of 24 atoms with 27 k-points, and long waves in every direction from the elastic constants under that stress. It misses instabilities at other wavevectors, and any that has healed by that strain. Wavevectors are in the conventional cell's reciprocal vectors. Gaps are those on the k-mesh. There is no spin–orbit coupling, zero-point motion or temperature.", "known_errors": "On the cases calculated so far, the main method missed its check against published measurements, most of them taken from abstracts or at second hand: the limit in tension should be at least the strength of the best whiskers, nanowires and sheets, and was 2.4 times that at the median of 31 axes. But it was over 10% below in 5, mostly fcc metals along [1 1 0], whose measurements are themselves doubtful. Over all, the order was right in 84% of the pairs whose measurements differ by over 30%. In a sample of cases, a finer k-mesh with less smearing moved most peaks by under 1%, but several metals' by up to 7%. Where a curve pauses, the mesh can also decide whether that pause counts as the first peak, and so change the value severalfold. Single points in a second code, our DFT code, on the same structures gave most peak stresses within 2%, and all over 1 GPa within 6%. Where PBEsol's peak was estimated in the same way as HSE06's, as a test, it missed that functional's own by 1% at the median, but by over 10% in a few cases.", "peak_stress_GPa": {"r2SCAN": 18.1, "PBEsol": 18.3, "RPBE": 10.5, "HSE06": 16.9}, "agreement": "The methods span 7.8 GPa, or 49% of their mean size.", "strain_at_the_peak_percent": {"r2SCAN": 17.5, "PBEsol": 15.0, "RPBE": 15.0}, "how_the_path_ends": {"r2SCAN, PBEsol and RPBE": "The stress passes through a smooth peak."}, "earlier_instability": "In r²SCAN the path becomes unstable at about 3.5% strain and 8.14 GPa, which is 45% of its highest stress, by a long elastic wave that runs along about (1, 0, 0) in x, y and z and moves the atoms along (0, 0, 1). Beyond that the crystal would leave this path. It may fail there, or turn into a less symmetric form that carries more, which wasn't followed.", "peak_stress_over_modulus_under_this_load_r2SCAN": 0.063, "unstrained_crystal": {"space_group": "P4_2/nmc (137)", "conventional_cell_to_which_the_indices_refer": {"r2SCAN": {"a_ang": 3.601, "c_ang": 5.228}, "PBEsol": {"a_ang": 3.585, "c_ang": 5.179}, "RPBE": {"a_ang": 3.646, "c_ang": 5.373}}, "modulus_under_this_load_from_the_elastic_constants_r2SCAN_GPa": 285, "the_same_from_a_parabola_through_the_path's_first_three_points_r2SCAN_GPa": 285, "structure_r2SCAN": {"cell_ang": [[3.601, 0.0, 0.0], [0.0, 3.601, 0.0], [0.0, 0.0, 5.228]], "atoms_ang": ["Zr 0.000 0.000 0.000", "Zr 1.801 1.801 2.614", "O 0.000 1.801 1.029", "O 0.000 1.801 3.643", "O 1.801 0.000 1.585", "O 1.801 0.000 4.198"]}}, "path_r2SCAN": {"columns": ["strain_percent", "stress_GPa", "energy_meV_per_atom", "volume_change_percent", "strain_along_x_percent", "strain_along_y_percent", "the_Zr–O_bond_that_stretches_most_ang", "gap_eV"], "rows": ["0.0 | 0.01 | 0.0 | 0.0 | 0.0 | 0.0 | 2.399 | 4.59", "1.0 | 2.71 | 1.0 | 0.8 | -0.1 | -0.1 | 2.418 | 4.64", "2.5 | 6.21 | 5.7 | 2.0 | -0.2 | -0.2 | 2.447 | 4.68", "5.0 | 10.9 | 20.8 | 4.0 | -0.5 | -0.5 | 2.496 | 4.75", "7.5 | 14.0 | 42.6 | 6.1 | -0.6 | -0.6 | 2.548 | 4.83", "10.0 | 16.1 | 69.0 | 8.3 | -0.8 | -0.8 | 2.6 | 4.91", "12.5 | 17.6 | 98.3 | 10.4 | -0.9 | -0.9 | 2.652 | 4.94", "15.0 | 17.9 | 129.0 | 12.5 | -1.1 | -1.1 | 2.706 | 4.94", "17.5 | 18.1 | 160.1 | 14.7 | -1.2 | -1.2 | 2.759 | 4.88", "20.0 | 17.8 | 190.9 | 16.8 | -1.3 | -1.3 | 2.813 | 4.84", "22.5 | 17.1 | 220.8 | 19.0 | -1.4 | -1.4 | 2.867 | 4.81"]}, "tests_of_stability_r2SCAN": {"columns": ["strain_percent", "lowest_phonon", "stiffness_of_the_softest_long_wave_GPa"], "rows": ["2.5 | 2.02 THz at q = (0.5, 0.5, 0) | 7.3", "5.0 | 1.57i THz at q = (0.5, 0.5, 0) | -10.5", "7.5 | 2.79i THz at q = (0.5, 0.5, 0) | -25.0", "12.5 | 3.83i THz at q = (0.5, 0.5, 0) | -40.0"]}, "path_PBEsol_strain_percent_and_stress_GPa": "0.0 0.01; 1.0 2.76; 2.5 6.41; 5.0 11.2; 7.5 14.4; 10.0 16.4; 11.2 17.3; 12.5 17.7; 15.0 18.3; 16.0 18.3; 17.5 18.3; 20.0 18.0; 22.5 17.2", "path_RPBE_strain_percent_and_stress_GPa": "0.0 -0.01; 1.0 1.79; 2.5 4.11; 5.0 7.02; 7.5 8.79; 10.0 9.87; 12.5 10.4; 15.0 10.5; 17.5 10.3", "at_the_highest_stress_r2SCAN": {"space_group": "P4_2/nmc (137)", "stresses_xx_yy_zz_yz_xz_xy_GPa_tension_positive": [-0.01, -0.01, 18.1, 0.0, 0.0, 0.0], "bonds_in_the_cell_with_their_lengths_unstrained_and_here_ang": ["8 Zr–O: 2.40 to 2.76", "8 Zr–O: 2.07 to 2.02"], "structure": {"cell_ang": [[3.558, 0.0, 0.0], [0.0, 3.558, 0.0], [0.0, 0.0, 6.142]], "atoms_ang": ["Zr 0.000 0.000 0.000", "Zr 1.779 1.779 3.071", "O 0.000 1.779 0.962", "O 0.000 1.779 4.033", "O 1.779 0.000 2.109", "O 1.779 0.000 5.180"]}}, "gaps_there_on_HSE06's_mesh_eV": {"HSE06": 6.04, "r2SCAN": 4.96}, "run_times": ["r²SCAN relaxation of the crystal, in VASP (6 atoms): 273 s on 16 vCPUs (AMD EPYC).", "r²SCAN relaxations along the path, in VASP (6 atoms): 543 s on 16 vCPUs (AMD EPYC).", "HSE06 single point at the peak, in VASP (6 atoms): 269 s on 32 vCPUs (AMD EPYC).", "r²SCAN single point at the peak, in VASP (6 atoms): 23 s on 16 vCPUs (Intel Xeon).", "r²SCAN phonons and stiffness of the unstrained crystal, in VASP (24 atoms): 477 s on 32 vCPUs (AMD EPYC).", "r²SCAN phonons and stiffness of the strained crystal, in VASP, 4 runs (24 atoms): 380 to 467 s each on 32 vCPUs (AMD EPYC).", "PBEsol relaxation of the crystal, in VASP (6 atoms): 50 s on 16 vCPUs (AMD EPYC).", "PBEsol relaxations along the path, in VASP (6 atoms): 548 s on 16 vCPUs (AMD EPYC).", "RPBE relaxation of the crystal, in VASP (6 atoms): 67 s on 16 vCPUs (Intel Xeon).", "RPBE relaxations along the path, in VASP (6 atoms): 341 s on 16 vCPUs (AMD EPYC)."]}